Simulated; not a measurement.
{"formula": "MgNiGe3", "space_group": "Cmmm", "property": "plasma frequency and Fermi velocity", "method": {"name": "r²SCAN", "program": "The DFT code and BoltzTraP2 26.3.1", "known_error": "In our tests on 28 metals, its plasma frequencies missed the measured ones by 13% in the median and were mostly too high, most of all in the magnets Fe and FeSn, at 1.7 and 2.6 times the measured."}, "notes": ["BoltzTraP2 interpolated the bands from 546 irreducible k-points. The sums over the Fermi surface are at 300 K, without spin–orbit coupling. The plasma frequency is Drude's, unscreened. All electrons are taken to have one mean free path λ, which isn't calculated. Correlations that make electrons heavier are left out."], "structure": {"cell": {"a": 3.934, "b": 21.851, "c": 4.011}, "sites": [["Mg", "4i", 0, 0.1632, 0], ["Ni", "4j", 0, 0.3873, 0.5], ["Ge", "4i", 0, 0.4432, 0], ["Ge", "4j", 0, 0.0567, 0.5], ["Ge", "4j", 0, 0.2835, 0.5]], "relaxed_in": "r²SCAN", "starting_structure": "a guess, made by putting other elements into a known structure and scaling its cell"}, "values": {"plasma_frequency_eV": 4.78, "rms_fermi_velocity_1e5_m_per_s": 7.63, "resistivity_times_mean_free_path_1e-16_ohm_m2": 17.6, "lowest_plasma_frequency_eV": 2.46, "highest_plasma_frequency_eV": 5.93, "resistivity_times_mean_free_path_along_best_axis_1e-16_ohm_m2": 12.0, "resistivity_times_mean_free_path_along_worst_axis_1e-16_ohm_m2": 51.2}, "ground_state": {"method": "r²SCAN", "program": "dft", "energy_above_hull_meV_per_atom": 126, "magnetic_order": "none"}, "notes_on_the_results": {"notes": ["The plasma frequency is 5.93 eV along c, 5.23 along a and 2.46 along b, with a root mean square of 4.78. On their own k-mesh, these sums have 0.26 states per eV and atom at the Fermi level.", "The resistivity times λ is 12.0 × 10⁻¹⁶ Ω m² along c, 14.7 along a and 51.2 along b, with a harmonic mean of 17.6."]}, "run_times": {"this_property": ["r²SCAN single point with band energies, 5 runs (10 atoms, 280 k-points): from 10 s (bands at 96 k-points) to 24 s (bands at 546 k-points) on 16 vCPUs, summing to 81 s.", "BoltzTraP2, band interpolation and Boltzmann transport, 3 runs (10 atoms, 5 bands): from 6 s (96 irreducible k-points) to 10 s (546 irreducible k-points) on 4 vCPUs (AMD EPYC), summing to 25 s.", "Together these used 23 vCPU-minutes."]}}